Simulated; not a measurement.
{"formula": "Fr5CuBi2", "space_group": "R-3m", "property": "Bader charges", "method": {"name": "r²SCAN+rVV10, with Bader's analysis of the density", "program": "our DFT code", "known_error": "In our tests on over 100 crystals, our DFT code's and VASP's mean charges of an element differed by 0.01 e in the median, and by about 0.3 e at most, in perchlorates, where our DFT code's match a calculation with all the electrons."}, "notes": ["Sites are numbered by element in the order of the structure's list, and are given only where an element's atoms differ by 0.05 e or more.", "A Bader charge is not an oxidation state: in a salt it's usually smaller, and in an alloy it also counts how the atoms share the space.", "Our own script averages the atoms' charges, and gives any maximum of the density on a bond between two like atoms of a non-metal or metalloid to those atoms.", "The values leave out spin–orbit coupling.", "The remaining notes are on the crystal's structure and ground state.", "Nearly all the compounds of Fr from which the hull is built are copies of like elements' compounds, so a missing competing phase is likelier than usual.", "The ground state's two gaps alone don't show whether spin–orbit coupling has inverted the bands.", "With spin–orbit coupling a gap in r²SCAN+rVV10 is usually too narrow, unless the bands are inverted, so it needn't be nearer the real one than the gap without."], "caution": "The crystal's structure or ground state is in some doubt; see the notes after the results.", "structure": {"cell": {"a": 6.599, "c": 30.166}, "sites": [["Fr", "3a", 0, 0, 0], ["Fr", "6c", 0, 0, 0.1415], ["Fr", "6c", 0, 0, 0.2835], ["Cu", "3b", 0, 0, 0.5], ["Bi", "6c", 0, 0, 0.415]], "relaxed_in": "r²SCAN+rVV10", "starting_structure": "a guess, made by putting other elements into another crystal's structure, with its cell estimated from like compounds, by learned potentials and a fit to DFT's volumes"}, "values": {"mean_charges_e": {"Fr": 0.63, "Cu": -0.33, "Bi": -1.41}, "charges_of_unlike_sites_e": {"Fr1": 0.64, "Fr2": 0.65, "Fr3": 0.6}, "mean_basin_volumes_Å3": {"Fr": 45.9, "Cu": 27.2, "Bi": 61.2}}, "ground_state": {"method": "r²SCAN+rVV10", "program": "our DFT code", "energy_above_hull_meV_per_atom": 28, "magnetic_order": "none"}, "notes_on_the_results": {"notes": ["The remaining notes are on the crystal's structure and ground state.", "In r²SCAN+rVV10, a gap as narrow as this crystal's is often half the real one, or less."]}, "run_times": {"this_property": ["Our DFT code, r²SCAN+rVV10 single point with Bader charges (8 atoms, 108 k-points): 87 s on 4 vCPUs (Intel Xeon)."]}}